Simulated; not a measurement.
{"formula": "Fr2TaAt6", "space_group": "I4/mmm", "property": "a calculation that gave no result", "of": {"calculation": "magnetocrystalline anisotropy", "settings": {"functional": "r2SCAN", "self-consistent": false}}, "method": {"name": "magnetocrystalline anisotropy, for the crystal as relaxed in r²SCAN+rVV10", "program": "dft"}, "notes": ["The remaining notes are on the crystal's structure and ground state.", "Nearly all the compounds of At and Fr from which the hull is built are copies of like elements' compounds, so a missing competing phase is likelier than usual.", "Spin–orbit coupling, left out unless a result names it, is strong in At. In our r²SCAN tests it raised four astatides' formation energies by 0.2 eV per At atom, lowered KAtF₄'s by as much, and narrowed the astatides' gaps by up to 0.9 eV.", "The ground state's band edges weren't searched for again with spin–orbit coupling, so its gap with that may be too wide. The ground state's two gaps alone don't show whether spin–orbit coupling has inverted the bands.", "The magnetic orders were compared without spin–orbit coupling, which is strong on Ta, and can change which is lowest.", "r²SCAN+rVV10 can choose the wrong magnetic order, or give one to a crystal that really has none."], "caution": "The crystal's structure or ground state is in some doubt; see the notes after the results.", "structure": {"cell": {"a": 8.529, "c": 11.408}, "sites": [["Fr", "4d", 0, 0.5, 0.25], ["Ta", "2a", 0, 0, 0], ["At", "4e", 0, 0, 0.2513], ["At", "8h", 0.2418, 0.2418, 0]], "relaxed_in": "r²SCAN+rVV10", "starting_structure": "a guess, made by putting other elements into another crystal's structure, with its cell estimated from like compounds, by learned potentials and a fit to DFT's volumes"}, "ground_state": {"method": "r²SCAN+rVV10", "program": "dft", "energy_above_hull_meV_per_atom": 0, "magnetic_order": "antiferromagnetic", "kind_of_order_is_decided_in_this_method": false}, "notes_on_the_results": {"notes": ["The anisotropy is not settled, since the spins' response to spin–orbit coupling could not be solved in second variation. Self-consistent runs, which don't need that response, weren't made.", "The remaining notes are on the crystal's structure and ground state.", "The crystal's relaxation began in space group Fm-3m with 9 atoms in the primitive cell, and didn't keep that symmetry.", "The magnetic order is undecided, since the lowest states are too close to rank with confidence.", "Calculated moments can open a gap as narrow as this crystal's in one that is really a metal, as r²SCAN's do in TaSe₂, though a real gap may also be wider."]}, "run_times": {"this_calculation": ["r²SCAN single point with force-theorem magnetic anisotropy, stopped by an error (18 atoms, 32 k-points, spin-polarised): 4.7 min on 16 vCPUs (Intel Xeon).", "r²SCAN single point (18 atoms, 32 k-points, spin-polarised): 9.6 min on 4 vCPUs (Intel Xeon).", "pymatgen, Ewald sums of magnetic dipoles: 2 s on 4 vCPUs (AMD EPYC).", "Together these used 1.9 vCPU-hours."]}}